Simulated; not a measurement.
{"formula": "Ta5Te8", "space_group": "C2/m", "property": "plasma frequency and Fermi velocity", "method": {"name": "r²SCAN+rVV10", "program": "The DFT code and BoltzTraP2 26.3.1", "known_error": "In our tests on 28 metals, its plasma frequencies missed the measured ones by 13% in the median and were mostly too high, most of all in the magnets Fe and FeSn, at 1.7 and 2.6 times the measured."}, "notes": ["BoltzTraP2 interpolated the bands from 476 irreducible k-points. The sums over the Fermi surface are at 300 K, without spin–orbit coupling. The plasma frequency is Drude's, unscreened. All electrons are taken to have one mean free path λ, which isn't calculated. Correlations that make electrons heavier are left out.", "These are the figures of the magnetic order that is given, and can change much with that order.", "The remaining notes are on the crystal's structure and ground state.", "The magnetic orders were compared without spin–orbit coupling, which is strong on Ta, and can change which is lowest.", "r²SCAN+rVV10 can give a metal moments that are too large, or that the real one lacks, and can choose the wrong order."], "caution": "The crystal's structure or ground state is in some doubt; see the notes after the results.", "structure": {"cell": {"a": 13.019, "b": 7.769, "c": 9.18, "beta": 134.25}, "sites": [["Ta", "2a", 0, 0, 0], ["Ta", "4h", 0, 0.3131, 0.5], ["Ta", "4i", 0.2923, 0, 0.5072], ["Te", "4i", 0.0102, 0, 0.7024], ["Te", "4i", 0.4169, 0, 0.1799], ["Te", "8j", 0.2046, 0.2619, 0.2405]], "relaxed_in": "r²SCAN+rVV10", "starting_structure": "a guess, made by putting other elements into another crystal's structure, and relaxing or resizing it with learned potentials"}, "values": {"plasma_frequency_eV": 1.65, "rms_fermi_velocity_1e5_m_per_s": 2.61, "resistivity_times_mean_free_path_1e-16_ohm_m2": 53.8, "lowest_plasma_frequency_eV": 1.16, "highest_plasma_frequency_eV": 2.31, "resistivity_times_mean_free_path_along_best_axis_1e-16_ohm_m2": 30.3, "resistivity_times_mean_free_path_along_worst_axis_1e-16_ohm_m2": 98.8, "spin_polarisation_of_current_percent": 3}, "ground_state": {"method": "r²SCAN+rVV10", "program": "dft", "energy_above_hull_meV_per_atom": 52, "magnetic_order": "ferromagnetic", "kind_of_order_is_decided_in_this_method": false}, "notes_on_the_results": {"notes": ["The plasma frequency is 2.31 eV normal to the bc plane, 1.21 along c and 1.16 along b, with a root mean square of 1.65.", "The resistivity times λ is 30.3 × 10⁻¹⁶ Ω m² normal to the bc plane, 78.7 along c and 98.8 along b, with a harmonic mean of 53.8.", "The mean plasma frequency is 1.18 eV for the majority spin and 1.15 eV for the minority spin, which add in squares. In these sums the two spins have 0.31 and 0.08 states per eV and atom, with root-mean-square velocities of 2.10 and 4.04 × 10⁵ m/s. With one relaxation time, the current's spin polarisation is 3%, in favour of the majority spin.", "The remaining notes are on the crystal's structure and ground state.", "The magnetic order is undecided, since the lowest states are too close to rank with confidence."]}, "run_times": {"this_property": ["r²SCAN+rVV10 single point with band energies, 5 runs (13 atoms, 256 k-points, spin-polarised): from 39 s (bands at 68 k-points) to 98 s (bands at 320 k-points) on 16 vCPUs (AMD EPYC), summing to 5.7 min.", "BoltzTraP2, band interpolation and Boltzmann transport, 3 runs (13 atoms, 9 bands): from 3 s (68 irreducible k-points) to 4 s (476 irreducible k-points) on 4 vCPUs (AMD EPYC), summing to 10 s.", "Together these used 91 vCPU-minutes."]}}